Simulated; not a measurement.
{"series": "added HF, on bare α-Al₂O₃(0001)", "what_changes": "the coverage", "about": "These values are gathered from the members' own records, and the series may have further members that aren't given here. A pair of members is compared in the methods that have both. The methods disagree on it if two put it in opposite orders, each by more than any stated margin, and it's otherwise too close to tell if one is within that margin. Signs are counted likewise. A percentage is null where the mean size is within the margin. Agreement between methods doesn't show that they're right.", "quantities": [{"quantity": "the mean energy of HF(g) → HF(surface, split or whole), in eV", "methods_and_checks": ["r²SCAN+rVV10, on the lowest structures that a search on learned potentials and DFT's relaxations found. A mean or a change counts from the starting surface. RPBE, rev-vdW-DF2 and HSE06 are single points on the r²SCAN+rVV10 structures and lattice, and of those only rev-vdW-DF2 has dispersion. The cell keeps the untreated lattice, so a modified layer can be strained. Energies have no zero-point, thermal or spin–orbit terms, and none is a barrier. These values haven't been checked against measurements."], "members": [{"member": "0.7 per nm², or 1/7 for each (1×1) cell of the unreconstructed face", "note": "The added atoms lie on the surface, and break none of its back bonds. Still whole: 0 of the 1 HF.", "r²SCAN+rVV10": -2.45, "RPBE": -2.06, "rev-vdW-DF2": -2.28, "HSE06": -2.26}, {"member": "2.9 per nm², or 4/7 for each (1×1) cell of the unreconstructed face", "note": "Back bonds broken in the cell: 8. Added atoms that lie beneath a neighbour, other than H on N, O or a halogen: 1. Atoms other than H, N, O, S and halogens that lie over 1.2 Å from the starting places that they best match: 1 Al (up to 5.6 Å). Still whole: 0 of the 4 HF. New bonds among the surface's own atoms: 7 Al–O.", "r²SCAN+rVV10": -2.79, "RPBE": -2.33, "rev-vdW-DF2": -2.59, "HSE06": -2.54}, {"member": "5.1 per nm², or 1 for each (1×1) cell of the unreconstructed face", "note": "Back bonds broken in the cell: 9. Added atoms that lie beneath a neighbour, other than H on N, O or a halogen: 0. Atoms other than H, N, O, S and halogens that lie over 1.2 Å from the starting places that they best match: 2 Al (up to 5.6 Å). Still whole: 0 of the 7 HF. New bonds among the surface's own atoms: 9 Al–O.", "r²SCAN+rVV10": -2.6, "RPBE": -2.09, "rev-vdW-DF2": -2.39, "HSE06": -2.34}, {"member": "7.3 per nm², or 10/7 for each (1×1) cell of the unreconstructed face", "note": "Back bonds broken in the cell: 13. Added atoms that lie beneath a neighbour, other than H on N, O or a halogen: 0. Atoms other than H, N, O, S and halogens that lie over 1.2 Å from the starting places that they best match: 3 Al (up to 5.6 Å). Still whole: 0 of the 10 HF. New bonds among the surface's own atoms: 12 Al–O. Formed, and still on the surface: 1 H₂O (1 bonded to an atom of the surface).", "r²SCAN+rVV10": -2.36, "RPBE": -1.79, "rev-vdW-DF2": -2.14, "HSE06": -2.07}, {"member": "10.2 per nm², or 2 for each (1×1) cell of the unreconstructed face", "note": "Back bonds broken in the cell: 17. Added atoms that lie beneath a neighbour, other than H on N, O or a halogen: 0. Atoms other than H, N, O, S and halogens that lie over 1.2 Å from the starting places that they best match: 3 Al (up to 5.6 Å). Still whole: 0 of the 14 HF. New bonds among the surface's own atoms: 11 Al–O. Formed, and still on the surface: 5 H₂O (4 bonded to an atom of the surface).", "r²SCAN+rVV10": -2.06, "RPBE": -1.51, "rev-vdW-DF2": -1.86, "HSE06": -1.78}, {"member": "15.3 per nm², or 3 for each (1×1) cell of the unreconstructed face", "note": "Back bonds broken in the cell: 24. Added atoms that lie beneath a neighbour, other than H on N, O or a halogen: 2. Atoms other than H, N, O, S and halogens that lie over 1.2 Å from the starting places that they best match: 4 Al (up to 4.3 Å; 2 lifted by over 1.5 Å, and at most 3.2). Still whole: 0 of the 21 HF. New bonds among the surface's own atoms: 7 Al–O. Formed, and still on the surface: 8 H₂O (4 bonded to an atom of the surface).", "r²SCAN+rVV10": -1.72, "RPBE": -1.23, "rev-vdW-DF2": -1.54, "HSE06": -1.47}], "agreement": {"margin": 0.03, "all methods": {"on_each_member's_sign": {"agree": 6, "disagree": 0}, "on_each_pair's_order": {"agree": 14, "disagree": 0, "too_close_to_tell": 1}}, "RPBE against r²SCAN+rVV10": {"on_each_member's_sign": {"agree": 6, "disagree": 0}, "on_each_pair's_order": {"agree": 14, "disagree": 0, "too_close_to_tell": 1}, "mean_difference": 0.495, "mean_absolute_difference_as_percent_of_the_mean_size": 21.2, "mean_absolute_difference_in_changes_between_members_as_percent_of_their_mean_size": 16.9}, "rev-vdW-DF2 against r²SCAN+rVV10": {"on_each_member's_sign": {"agree": 6, "disagree": 0}, "on_each_pair's_order": {"agree": 15, "disagree": 0}, "mean_difference": 0.197, "mean_absolute_difference_as_percent_of_the_mean_size": 8.4, "mean_absolute_difference_in_changes_between_members_as_percent_of_their_mean_size": 4.8}, "HSE06 against r²SCAN+rVV10": {"on_each_member's_sign": {"agree": 6, "disagree": 0}, "on_each_pair's_order": {"agree": 15, "disagree": 0}, "mean_difference": 0.253, "mean_absolute_difference_as_percent_of_the_mean_size": 10.9, "mean_absolute_difference_in_changes_between_members_as_percent_of_their_mean_size": 8.5}}}, {"quantity": "the rise of the vacuum level over the slab's inside, in eV", "methods_and_checks": [{"for": ["0.7 per nm², or 1/7 for each (1×1) cell of the unreconstructed face"], "about": "r²SCAN+rVV10, on the lowest structures that a search on learned potentials and DFT's relaxations found. A mean or a change counts from the starting surface. RPBE, rev-vdW-DF2 and HSE06 are single points on the r²SCAN+rVV10 structures and lattice, and of those only rev-vdW-DF2 has dispersion. The cell keeps the untreated lattice, so a modified layer can be strained. Energies have no zero-point, thermal or spin–orbit terms, and none is a barrier. These values haven't been checked against measurements."}, {"for": ["2.9 per nm², or 4/7 for each (1×1) cell of the unreconstructed face", "5.1 per nm², or 1 for each (1×1) cell of the unreconstructed face", "7.3 per nm², or 10/7 for each (1×1) cell of the unreconstructed face", "10.2 per nm², or 2 for each (1×1) cell of the unreconstructed face", "15.3 per nm², or 3 for each (1×1) cell of the unreconstructed face"], "about": "r²SCAN+rVV10, on the lowest structures that a search on learned potentials and DFT's relaxations found. A mean or a change counts from the starting surface. RPBE, rev-vdW-DF2 and HSE06 are single points on the r²SCAN+rVV10 structures and lattice, and of those only rev-vdW-DF2 has dispersion. The cell keeps the untreated lattice, so a modified layer can be strained. Energies have no zero-point, thermal or spin–orbit terms, and none is a barrier. These values haven't been checked against measurements. A rebuilt layer's shift of levels depends on the structure that its search ended in, which all the methods share. In 76 such layers a second search moved it by a mean 22% (0.24 eV) in r²SCAN+rVV10, and by up to 2 eV, with a change of sign. It moved 78 plain overlayers' shifts by a mean 4%, and seven of those by 0.05 to 0.5 eV."}], "members": [{"member": "0.7 per nm², or 1/7 for each (1×1) cell of the unreconstructed face", "r²SCAN+rVV10": 0.59, "RPBE": 0.59, "rev-vdW-DF2": 0.57, "HSE06": 0.61}, {"member": "2.9 per nm², or 4/7 for each (1×1) cell of the unreconstructed face", "r²SCAN+rVV10": -0.03, "RPBE": 0.0, "rev-vdW-DF2": -0.06, "HSE06": 0.02}, {"member": "5.1 per nm², or 1 for each (1×1) cell of the unreconstructed face", "r²SCAN+rVV10": 0.48, "RPBE": 0.5, "rev-vdW-DF2": 0.42, "HSE06": 0.55}, {"member": "7.3 per nm², or 10/7 for each (1×1) cell of the unreconstructed face", "r²SCAN+rVV10": 0.29, "RPBE": 0.33, "rev-vdW-DF2": 0.23, "HSE06": 0.38}, {"member": "10.2 per nm², or 2 for each (1×1) cell of the unreconstructed face", "r²SCAN+rVV10": 0.59, "RPBE": 0.6, "rev-vdW-DF2": 0.52, "HSE06": 0.69}, {"member": "15.3 per nm², or 3 for each (1×1) cell of the unreconstructed face", "r²SCAN+rVV10": 1.19, "RPBE": 1.19, "rev-vdW-DF2": 1.09, "HSE06": 1.32}], "agreement": {"margin": 0.03, "all methods": {"on_each_member's_sign": {"agree": 5, "disagree": 0, "too_close_to_tell": 1}, "on_each_pair's_order": {"agree": 14, "disagree": 1}}, "RPBE against r²SCAN+rVV10": {"on_each_member's_sign": {"agree": 5, "disagree": 0, "too_close_to_tell": 1}, "on_each_pair's_order": {"agree": 14, "disagree": 0, "too_close_to_tell": 1}, "mean_difference": 0.0167, "mean_absolute_difference_as_percent_of_the_mean_size": 3.2, "mean_absolute_difference_in_changes_between_members_as_percent_of_their_mean_size": 4.2}, "rev-vdW-DF2 against r²SCAN+rVV10": {"on_each_member's_sign": {"agree": 5, "disagree": 0, "too_close_to_tell": 1}, "on_each_pair's_order": {"agree": 14, "disagree": 0, "too_close_to_tell": 1}, "mean_difference": -0.0567, "mean_absolute_difference_as_percent_of_the_mean_size": 10.7, "mean_absolute_difference_in_changes_between_members_as_percent_of_their_mean_size": 7.3}, "HSE06 against r²SCAN+rVV10": {"on_each_member's_sign": {"agree": 5, "disagree": 0, "too_close_to_tell": 1}, "on_each_pair's_order": {"agree": 14, "disagree": 0, "too_close_to_tell": 1}, "mean_difference": 0.0767, "mean_absolute_difference_as_percent_of_the_mean_size": 14.5, "mean_absolute_difference_in_changes_between_members_as_percent_of_their_mean_size": 10.1}}}, {"quantity": "the energy to take off AlF₃(g), in eV", "methods_and_checks": ["r²SCAN+rVV10. Each value is one local removal from the lowest structure that a search found, with ligands from within 5 Å. What stays behind was only relaxed, so a value is an upper bound, and can jump by several eV between members with the atom that was within reach and how well its hole heals. All the methods share those structures, so their agreement doesn't make such a jump a trend in etching. None has been checked against a measurement. RPBE, rev-vdW-DF2 and HSE06 are single points on the r²SCAN+rVV10 structures and lattice, and of those only rev-vdW-DF2 has dispersion. The cell keeps the untreated lattice, so a modified layer can be strained. Energies have no zero-point, thermal or spin–orbit terms, and none is a barrier."], "members": [{"member": "2.9 per nm², or 4/7 for each (1×1) cell of the unreconstructed face", "note": "Bonds cut: 3 Al–O and 7 Al–F. It had none of its 3 ligands, and took 3 from other atoms.", "r²SCAN+rVV10": 8.22, "RPBE": 5.32, "rev-vdW-DF2": 7.2, "HSE06": 7.13}, {"member": "5.1 per nm², or 1 for each (1×1) cell of the unreconstructed face", "note": "Bonds cut: 4 Al–O and 3 Al–F. It had 2 of its 3 ligands, and took 1 from other atoms.", "r²SCAN+rVV10": 4.68, "RPBE": 3.19, "rev-vdW-DF2": 4.19, "HSE06": 3.96}, {"member": "7.3 per nm², or 10/7 for each (1×1) cell of the unreconstructed face", "note": "Bonds cut: 4 Al–O and 3 Al–F. It had 2 of its 3 ligands, and took 1 from other atoms.", "r²SCAN+rVV10": 3.97, "RPBE": 2.31, "rev-vdW-DF2": 3.44, "HSE06": 3.17}, {"member": "10.2 per nm², or 2 for each (1×1) cell of the unreconstructed face", "note": "Bonds cut: 3 Al–O and 2 Al–F. It had 3 of its 3 ligands already.", "r²SCAN+rVV10": 4.54, "RPBE": 2.51, "rev-vdW-DF2": 3.89, "HSE06": 3.63}, {"member": "15.3 per nm², or 3 for each (1×1) cell of the unreconstructed face", "note": "Bonds cut: 1 Al–O and 2 Al–F. It had 3 of its 3 ligands already.", "r²SCAN+rVV10": 2.67, "RPBE": 1.43, "rev-vdW-DF2": 2.23, "HSE06": 2.06}], "agreement": {"margin": 0.03, "all methods": {"on_each_member's_sign": {"agree": 5, "disagree": 0}, "on_each_pair's_order": {"agree": 10, "disagree": 0}}, "RPBE against r²SCAN+rVV10": {"on_each_member's_sign": {"agree": 5, "disagree": 0}, "on_each_pair's_order": {"agree": 10, "disagree": 0}, "mean_difference": -1.86, "mean_absolute_difference_as_percent_of_the_mean_size": 38.7, "mean_absolute_difference_in_changes_between_members_as_percent_of_their_mean_size": 32.7}, "rev-vdW-DF2 against r²SCAN+rVV10": {"on_each_member's_sign": {"agree": 5, "disagree": 0}, "on_each_pair's_order": {"agree": 10, "disagree": 0}, "mean_difference": -0.626, "mean_absolute_difference_as_percent_of_the_mean_size": 13.0, "mean_absolute_difference_in_changes_between_members_as_percent_of_their_mean_size": 11.2}, "HSE06 against r²SCAN+rVV10": {"on_each_member's_sign": {"agree": 5, "disagree": 0}, "on_each_pair's_order": {"agree": 10, "disagree": 0}, "mean_difference": -0.826, "mean_absolute_difference_as_percent_of_the_mean_size": 17.2, "mean_absolute_difference_in_changes_between_members_as_percent_of_their_mean_size": 9.7}}}, {"quantity": "the energy to take off H₂O(g), in eV", "methods_and_checks": ["r²SCAN+rVV10. Each value is one local removal from the lowest structure that a search found, with ligands from within 5 Å. What stays behind was only relaxed, so a value is an upper bound, and can jump by several eV between members with the atom that was within reach and how well its hole heals. All the methods share those structures, so their agreement doesn't make such a jump a trend in etching. None has been checked against a measurement. RPBE, rev-vdW-DF2 and HSE06 are single points on the r²SCAN+rVV10 structures and lattice, and of those only rev-vdW-DF2 has dispersion. The cell keeps the untreated lattice, so a modified layer can be strained. Energies have no zero-point, thermal or spin–orbit terms, and none is a barrier."], "members": [{"member": "2.9 per nm², or 4/7 for each (1×1) cell of the unreconstructed face", "note": "Bonds cut: 2 Al–O and 1 O–H. It had 1 of its 2 ligands, and took 1 from other atoms.", "r²SCAN+rVV10": 3.39, "RPBE": 2.17, "rev-vdW-DF2": 2.99, "HSE06": 2.97}, {"member": "5.1 per nm², or 1 for each (1×1) cell of the unreconstructed face", "note": "Bonds cut: 2 Al–O and 1 O–H. It had 1 of its 2 ligands, and took 1 from other atoms.", "r²SCAN+rVV10": 2.41, "RPBE": 1.76, "rev-vdW-DF2": 2.22, "HSE06": 2.12}, {"member": "7.3 per nm², or 10/7 for each (1×1) cell of the unreconstructed face", "note": "Bonds cut: 1 Al–O. It had 2 of its 2 ligands already.", "r²SCAN+rVV10": 1.11, "RPBE": 0.49, "rev-vdW-DF2": 0.99, "HSE06": 0.76}, {"member": "10.2 per nm², or 2 for each (1×1) cell of the unreconstructed face", "note": "Bonds cut: none. It had 2 of its 2 ligands already.", "r²SCAN+rVV10": 0.87, "RPBE": 0.34, "rev-vdW-DF2": 0.8, "HSE06": 0.58}, {"member": "15.3 per nm², or 3 for each (1×1) cell of the unreconstructed face", "note": "Bonds cut: none. It had 2 of its 2 ligands already.", "r²SCAN+rVV10": 0.85, "RPBE": 0.38, "rev-vdW-DF2": 0.78, "HSE06": 0.64}], "agreement": {"margin": 0.03, "all methods": {"on_each_member's_sign": {"agree": 5, "disagree": 0}, "on_each_pair's_order": {"agree": 9, "disagree": 0, "too_close_to_tell": 1}}, "RPBE against r²SCAN+rVV10": {"on_each_member's_sign": {"agree": 5, "disagree": 0}, "on_each_pair's_order": {"agree": 9, "disagree": 0, "too_close_to_tell": 1}, "mean_difference": -0.698, "mean_absolute_difference_as_percent_of_the_mean_size": 40.4, "mean_absolute_difference_in_changes_between_members_as_percent_of_their_mean_size": 24.5}, "rev-vdW-DF2 against r²SCAN+rVV10": {"on_each_member's_sign": {"agree": 5, "disagree": 0}, "on_each_pair's_order": {"agree": 9, "disagree": 0, "too_close_to_tell": 1}, "mean_difference": -0.17, "mean_absolute_difference_as_percent_of_the_mean_size": 9.8, "mean_absolute_difference_in_changes_between_members_as_percent_of_their_mean_size": 11.8}, "HSE06 against r²SCAN+rVV10": {"on_each_member's_sign": {"agree": 5, "disagree": 0}, "on_each_pair's_order": {"agree": 9, "disagree": 0, "too_close_to_tell": 1}, "mean_difference": -0.312, "mean_absolute_difference_as_percent_of_the_mean_size": 18.1, "mean_absolute_difference_in_changes_between_members_as_percent_of_their_mean_size": 7.3}}}]}